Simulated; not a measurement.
{"series": "added HBr (3/2 for each (1×1) cell), on bare (110) faces of the class: oxide", "what_changes": "the material, and with it the slab's cell and thickness", "about": "These values are gathered from the members' own records, and the series may have further members that aren't given here. A pair of members is compared in the methods that have both. The methods disagree on it if two put it in opposite orders, each by more than any stated margin, and it's otherwise too close to tell if one is within that margin. Signs are counted likewise. A percentage is null where the mean size is within the margin. Agreement between methods doesn't show that they're right.", "quantities": [{"quantity": "the mean energy of HBr(g) → HBr(surface, split or whole), in eV", "methods_and_checks": ["r²SCAN+rVV10, on the lowest structures that a search on learned potentials and DFT's relaxations found. A mean or a change counts from the starting surface. RPBE, rev-vdW-DF2 and HSE06 are single points on the r²SCAN+rVV10 structures and lattice, and of those only rev-vdW-DF2 has dispersion. The cell keeps the untreated lattice, so a modified layer can be strained. Energies have no zero-point, thermal or spin–orbit terms, and none is a barrier. These values haven't been checked against measurements."], "members": [{"member": "bare rutile GeO₂(110), at 8.4 per nm²", "note": "Back bonds broken in the cell: 15. Added atoms that lie beneath a neighbour, other than H on N, O or a halogen: 0. Atoms other than H, N, O, S and halogens that lie over 1.2 Å from the starting places that they best match: 3 Ge (up to 4.5 Å; 3 lifted by over 1.5 Å, and at most 3.3). Still whole: 0 of the 9 HBr. New bonds among the surface's own atoms: 3 Ge–O.", "r²SCAN+rVV10": -0.95, "RPBE": -0.45, "rev-vdW-DF2": -0.86, "HSE06": -0.72}, {"member": "bare rutile SnO₂(110), at 7.0 per nm²", "note": "Back bonds broken in the cell: 6. Added atoms that lie beneath a neighbour, other than H on N, O or a halogen: 0. Still whole: 0 of the 9 HBr. New bonds among the surface's own atoms: 3 Sn–O. Formed, and still on the surface: 3 H₂O (3 bonded to an atom of the surface). Its own record lists a doubt.", "r²SCAN+rVV10": -1.64, "RPBE": -0.75, "rev-vdW-DF2": -1.4, "HSE06": -1.29}, {"member": "bare rutile TiO₂(110), at 7.8 per nm²", "note": "Back bonds broken in the cell: 4. Added atoms that lie beneath a neighbour, other than H on N, O or a halogen: 0. Still whole: 2 of the 9 HBr. New bonds among the surface's own atoms: 2 Ti–O. Formed, and still on the surface: 2 H₂O (2 bonded to an atom of the surface).", "r²SCAN+rVV10": -0.88, "RPBE": -0.07, "rev-vdW-DF2": -0.74, "HSE06": -0.51}], "agreement": {"margin": 0.03, "all methods": {"on_each_member's_sign": {"agree": 3, "disagree": 0}, "on_each_pair's_order": {"agree": 3, "disagree": 0}}, "RPBE against r²SCAN+rVV10": {"on_each_member's_sign": {"agree": 3, "disagree": 0}, "on_each_pair's_order": {"agree": 3, "disagree": 0}, "mean_difference": 0.733, "mean_absolute_difference_as_percent_of_the_mean_size": 63.4, "mean_absolute_difference_in_changes_between_members_as_percent_of_their_mean_size": 51.3}, "rev-vdW-DF2 against r²SCAN+rVV10": {"on_each_member's_sign": {"agree": 3, "disagree": 0}, "on_each_pair's_order": {"agree": 3, "disagree": 0}, "mean_difference": 0.157, "mean_absolute_difference_as_percent_of_the_mean_size": 13.5, "mean_absolute_difference_in_changes_between_members_as_percent_of_their_mean_size": 19.7}, "HSE06 against r²SCAN+rVV10": {"on_each_member's_sign": {"agree": 3, "disagree": 0}, "on_each_pair's_order": {"agree": 3, "disagree": 0}, "mean_difference": 0.317, "mean_absolute_difference_as_percent_of_the_mean_size": 27.4, "mean_absolute_difference_in_changes_between_members_as_percent_of_their_mean_size": 18.4}}}, {"quantity": "the rise of the vacuum level over the slab's inside, in eV", "methods_and_checks": ["r²SCAN+rVV10, on the lowest structures that a search on learned potentials and DFT's relaxations found. A mean or a change counts from the starting surface. RPBE, rev-vdW-DF2 and HSE06 are single points on the r²SCAN+rVV10 structures and lattice, and of those only rev-vdW-DF2 has dispersion. The cell keeps the untreated lattice, so a modified layer can be strained. Energies have no zero-point, thermal or spin–orbit terms, and none is a barrier. These values haven't been checked against measurements. A rebuilt layer's shift of levels depends on the structure that its search ended in, which all the methods share. In 76 such layers a second search moved it by a mean 22% (0.24 eV) in r²SCAN+rVV10, and by up to 2 eV, with a change of sign. It moved 78 plain overlayers' shifts by a mean 4%, and seven of those by 0.05 to 0.5 eV."], "members": [{"member": "bare rutile GeO₂(110), at 8.4 per nm²", "r²SCAN+rVV10": -1.52, "RPBE": -1.41, "rev-vdW-DF2": -1.49, "HSE06": -1.55}, {"member": "bare rutile SnO₂(110), at 7.0 per nm²", "note": "Its own record lists a doubt.", "r²SCAN+rVV10": 1.19, "RPBE": 1.01, "rev-vdW-DF2": 0.74, "HSE06": 1.28}, {"member": "bare rutile TiO₂(110), at 7.8 per nm²", "r²SCAN+rVV10": 1.39, "RPBE": 1.38, "rev-vdW-DF2": 1.19, "HSE06": 1.52}], "agreement": {"margin": 0.03, "all methods": {"on_each_member's_sign": {"agree": 3, "disagree": 0}, "on_each_pair's_order": {"agree": 3, "disagree": 0}}, "RPBE against r²SCAN+rVV10": {"on_each_member's_sign": {"agree": 3, "disagree": 0}, "on_each_pair's_order": {"agree": 3, "disagree": 0}, "mean_difference": -0.0267, "mean_absolute_difference_as_percent_of_the_mean_size": 7.3, "mean_absolute_difference_in_changes_between_members_as_percent_of_their_mean_size": 10.0}, "rev-vdW-DF2 against r²SCAN+rVV10": {"on_each_member's_sign": {"agree": 3, "disagree": 0}, "on_each_pair's_order": {"agree": 3, "disagree": 0}, "mean_difference": -0.207, "mean_absolute_difference_as_percent_of_the_mean_size": 16.6, "mean_absolute_difference_in_changes_between_members_as_percent_of_their_mean_size": 16.5}, "HSE06 against r²SCAN+rVV10": {"on_each_member's_sign": {"agree": 3, "disagree": 0}, "on_each_pair's_order": {"agree": 3, "disagree": 0}, "mean_difference": 0.0633, "mean_absolute_difference_as_percent_of_the_mean_size": 6.1, "mean_absolute_difference_in_changes_between_members_as_percent_of_their_mean_size": 5.5}}}]}